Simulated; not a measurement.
{"formula": "Ra2TeF2", "space_group": "I4/mmm", "property": "electric field gradients and quadrupole couplings", "method": {"name": "r²SCAN+rVV10", "program": "dft", "known_error": "In our tests on 74 crystals, 83 quadrupole couplings of various elements lay typically 10% from the measured ones, and within 25% four times in five, though small ones can be far off."}, "notes": ["The gradients are for atoms at rest. Vzz is the tensor's principal value of largest size.", "Spin–orbit coupling is left out, which can move the gradients at and beside Te. In our tests it moved some heavy elements' by next to nothing, and Bi's in Bi₂Se₃ by over half.", "We haven't compared a gradient at Ra with measurement, so the known error doesn't cover it.", "The remaining notes are on the crystal's structure and ground state.", "Nearly all the compounds of Ra from which the hull is built are copies of like elements' compounds, so a missing competing phase is likelier than usual.", "The gap in r²SCAN+rVV10 is typically 20 to 30% too narrow, by our tests.", "With spin–orbit coupling a gap in r²SCAN+rVV10 is usually too narrow, so it needn't be nearer the real one than the gap without."], "values": {"sites": {"Ra": {"Vzz_1e21_V_per_m2": 12.2, "asymmetry": 0.0}, "Te": {"Vzz_1e21_V_per_m2": 3.82, "asymmetry": 0.0}, "F": {"Vzz_1e21_V_per_m2": 0.196, "asymmetry": 0.0, "Vzz_axis": "along c"}}}, "structure": {"cell": {"a": 4.48, "c": 14.264}, "sites": [["Ra", "4e", 0, 0, 0.3581], ["Te", "2a", 0, 0, 0], ["F", "4d", 0, 0.5, 0.25]], "relaxed_in": "r²SCAN+rVV10", "starting_structure": "a guess, made by putting other elements into another crystal's structure, with its cell estimated from like compounds, by learned potentials and a fit to DFT's volumes"}, "ground_state": {"method": "r²SCAN+rVV10", "program": "dft", "energy_above_hull_meV_per_atom": 0, "magnetic_order": "none"}, "notes_on_the_results": {"notes": ["By Löwdin's projections, F's p orbital along the axis of Vzz holds 1.88 electrons, and the two across it 1.88 each on average. These counts move charge from anions to cations, so they compare only between sites with like neighbours, and to about 0.03 electron. In our tests an imbalance of under 0.2 electron followed the gradient poorly."]}, "run_times": {"this_property": ["r²SCAN+rVV10 single point with electric field gradients (5 atoms, 288 k-points): 31 s on 4 vCPUs (Intel Xeon).", "r²SCAN+rVV10 single point (5 atoms, 288 k-points): 36 s on 4 vCPUs (Intel Xeon).", "Together these used 4.5 vCPU-minutes."]}}